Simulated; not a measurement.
{"series": "Thermal ALD on C54-TiSi₂(111) with SiH3Cl", "what_changes": "the metal's precursor", "about": "These values are gathered from the members' own records, and the series may have further members that aren't given here. A pair of members is compared in the methods that have both. The methods disagree on it if two put it in opposite orders, each by more than any stated margin, and it's otherwise too close to tell if one is within that margin. Signs are counted likewise. A percentage is null where the mean size is within the margin. Agreement between methods doesn't show that they're right.", "quantities": [{"quantity": "the lowest temperature at which the film grows, limited or not, in K", "methods_and_checks": ["Our own mean-field simulations of thermal ALD on one face of the film, every 25 °C from 50 to 650 °C, with rate constants from plane-wave DFT: rev-vdW-DF2's structures and vibrations, and each functional's single points. Doses are 10 Pa of the precursor for 2 s and 100 Pa of each co-reactant for 10 s. optB88-vdW is close kin to rev-vdW-DF2, and RPBE has no dispersion, which can give a molecule a false barrier to landing. The model has only the film's own surface and buries free carbon only where a quantity says so, so it can miss the decomposition that ends a real window. It assumes that by-products never return, so that an uphill cycle can run, that a dose of Si or B limits itself, and that just one layer of a compound film can react in a cycle, and mixes freely. It also assumes that H and a co-reactant's own species don't crowd the precursor's, though in DFT's layers they do. Many windows rest on that, so a note gives rev-vdW-DF2's value with shared crowding where it differs. Each cycle has its own list of steps, whose choice can change a carbon-bearing precursor's growth hundreds of times, and decide whether there is any. A full layer can jam, since a step's products need their whole size in it, which can give a false lack of growth. Growth counts as the film's where it's near its composition, the precursor doesn't go on depositing with its residues, and no one foreign solid stays favoured, with over one atom a nm² of its foreign elements on the face, through all the doses (in unlimited growth, the precursor's) of the last cycle, or of most of the last ones where they swing. One usually is after some dose, so a real film may be impure. Growth doesn't count as self-limited where a longer dose of the precursor, or of a co-reactant with Al or Zn, was found to raise the deposit steeply, to several layers. All four functionals put every checked deposition from a halide, a carbonyl or RuO4 too far uphill, by about half of its enthalpy's mean size, so a lack of growth, or etching, may be false even where they agree. This model missed our pass mark against published processes (70% of each outcome right, and temperatures within 50 K, better than guessing their median and 75% in order). So did an earlier version, whose cases guided its changes. It ran at its own doses, on flat faces, and is fitted to no case, but wasn't built blind to any. Growth counted, self-limited or not, at any temperature that the paper tried, unless one foreign solid stayed favoured. The figures are rev-vdW-DF2's. Its new cases are too few for a pass. Of 6 processes that grew the metal, it grew it in 3, but all of those are just old cases with one more dose. In 6 that grew an oxide or a nitride, it grew no metal, but nothing else either. For 7 precursors, its temperatures of decomposition were a mean 219 K from the published ones (42% of the absolute temperature; +162 K with its sign), or 120 K (23%; +40 K) if their carbon can become graphite, against 85 K for guessing their median. Many of the published ones are only upper bounds, and one is disputed. On the old cases, which are no test of the changes, it grew the metal in 19 of the 24 that did (RPBE in 4, and rev-vdW-DF2 in 2 if every adsorbate crowds every other), and wrongly in 3 of the 11 that didn't. It was off by 78 K (16%; +58 K) in 18 lowest reported temperatures of growth, against 47 K for guessing, and by 267 K (50%; +255 K) in 8 of decomposition, or 126 K (24%; +37 K) with graphite, against 86 K. Temperatures outside 50 to 650 °C count as those ends, and without graphite 9 of the 15 precursors didn't decompose below 650 °C. Most of the processes that grew the metal burn the ligands of Ru, Rh or Ir, and none confirms the model's growth from a chloride, or of a silicide or an aluminide. The model also missed our pass mark on published processes for Co, Cu, Ni, Pt, W and four nitrides, with no silicide or aluminide among them. They were listed beforehand, but the model was then changed after runs on closely related cycles, and a few weren't calculated. In rev-vdW-DF2 it grew the metal in 13 of 15 that did (7 if every adsorbate crowds every other, and 4 in RPBE), though two of those were only a Cu precursor's own decomposition. The count stayed at 13 until more of nitrogen's steps were added, which made it 14, but that came after these results had been seen, so the gain is no test. It grew the metal in just 2 of 12 more that had been set aside as poorer tests. It grew a conducting nitride in 2 of 10 that did, and only from 450 °C. Of 28 that gave an oxide, another nitride or nothing, it wrongly grew the conductor in 11 (4 with that crowding), and nothing in 14. With O₂ or O₃ as the only co-reactant, all 12 processes of Co, Cu, Ni and W really gave oxides, but it gave the metal in 7. It was off by a mean 122 K (23% of the absolute temperature; +89 K with its sign) in 11 lowest reported temperatures of growth, most of all on the nitrides, against 79 K for guessing their median. In 11 temperatures of decomposition, many only bounds and none on Cu or Ni, it was off by 264 K (51%; +264 K), or 135 K (26%; +84 K) with graphite, against 66 K. Those figures count as 650 °C the 2 that didn't grow below that, and the 7 that didn't decompose (1 with graphite)."], "members": [{"member": "Ti(C6H6)2", "note": "None up to 923 K in rev-vdW-DF2, r²SCAN+rVV10, optB88-vdW and RPBE. The precursor's carbon has no sink in the model's main runs, so any that stays shuts the face, and limits the growth by assumption. A lack of deposition by the precursor alone, or a window's upper end, is therefore no sign that it's stable. In the other limit, if its carbon can also become graphite with no barrier, which may be too easy, the precursor alone first goes on depositing at 425 °C in rev-vdW-DF2. Only bare C atoms and chains become graphite, so any other fragments can jam the face, and delay that by over 100 K. Near or below the simulated amounts of Si*, DFT's layers rebuild the face or react, so their saturation is unsure, and a real face may go on reacting."}, {"member": "Ti(CH3)2Cp2", "note": "None up to 923 K in rev-vdW-DF2, r²SCAN+rVV10, optB88-vdW and RPBE. The precursor's carbon has no sink in the model's main runs, so any that stays shuts the face, and limits the growth by assumption. A lack of deposition by the precursor alone, or a window's upper end, is therefore no sign that it's stable. In the other limit, if its carbon can also become graphite with no barrier, which may be too easy, the precursor alone first goes on depositing at 475 °C in rev-vdW-DF2. Only bare C atoms and chains become graphite, so any other fragments can jam the face, and delay that by over 100 K. Near or below the simulated amounts of Si*, DFT's layers rebuild the face or react, so their saturation is unsure, and a real face may go on reacting."}, {"member": "Ti(CH3)Cl3", "note": "None up to 923 K in rev-vdW-DF2, r²SCAN+rVV10, optB88-vdW and RPBE. The precursor's carbon has no sink in the model's main runs, so any that stays shuts the face, and limits the growth by assumption. A lack of deposition by the precursor alone, or a window's upper end, is therefore no sign that it's stable. Only bare C atoms and chains become graphite, so any other fragments can jam the face, and delay that by over 100 K. Near or below the simulated amounts of C* and Si*, DFT's layers rebuild the face or react, so their saturation is unsure, and a real face may go on reacting."}, {"member": "Ti(CH3CH(CH3)O)4", "note": "None up to 923 K in rev-vdW-DF2, r²SCAN+rVV10, optB88-vdW and RPBE. The precursor's carbon has no sink in the model's main runs, so any that stays shuts the face, and limits the growth by assumption. A lack of deposition by the precursor alone, or a window's upper end, is therefore no sign that it's stable. In the other limit, if its carbon can also become graphite with no barrier, which may be too easy, the precursor alone first goes on depositing at 650 °C in rev-vdW-DF2. Only bare C atoms and chains become graphite, so any other fragments can jam the face, and delay that by over 100 K. Near or below the simulated amounts of O* and Si*, DFT's layers rebuild the face or react, so their saturation is unsure, and a real face may go on reacting."}, {"member": "Ti(N(CH3)2)2Cl2", "note": "None up to 923 K in rev-vdW-DF2, r²SCAN+rVV10, optB88-vdW and RPBE. Any metal from the precursor by itself grows at this compound face's rates, though it would soon cover the face, so such growth may be false. The precursor's carbon has no sink in the model's main runs, so any that stays shuts the face, and limits the growth by assumption. A lack of deposition by the precursor alone, or a window's upper end, is therefore no sign that it's stable. In the other limit, if its carbon can also become graphite with no barrier, which may be too easy, the precursor alone first goes on depositing at 225 °C in rev-vdW-DF2. Only bare C atoms and chains become graphite, so any other fragments can jam the face, and delay that by over 100 K. Near or below the simulated amounts of C* and Si*, DFT's layers rebuild the face or react, so their saturation is unsure, and a real face may go on reacting."}, {"member": "Ti(N(CH3)2)3Cp", "note": "None up to 923 K in rev-vdW-DF2, r²SCAN+rVV10, optB88-vdW and RPBE. The precursor's carbon has no sink in the model's main runs, so any that stays shuts the face, and limits the growth by assumption. A lack of deposition by the precursor alone, or a window's upper end, is therefore no sign that it's stable. In the other limit, if its carbon can also become graphite with no barrier, which may be too easy, the precursor alone first goes on depositing at 575 °C in rev-vdW-DF2. Only bare C atoms and chains become graphite, so any other fragments can jam the face, and delay that by over 100 K. Near or below the simulated amounts of Si*, DFT's layers rebuild the face or react, so their saturation is unsure, and a real face may go on reacting."}, {"member": "Ti(N(CH3)2)4", "note": "None up to 923 K in rev-vdW-DF2, r²SCAN+rVV10, optB88-vdW and RPBE. Any metal from the precursor by itself grows at this compound face's rates, though it would soon cover the face, so such growth may be false. The precursor's carbon has no sink in the model's main runs, so any that stays shuts the face, and limits the growth by assumption. A lack of deposition by the precursor alone, or a window's upper end, is therefore no sign that it's stable. Only bare C atoms and chains become graphite, so any other fragments can jam the face, and delay that by over 100 K. Near or below the simulated amounts of C* and Si*, DFT's layers rebuild the face or react, so their saturation is unsure, and a real face may go on reacting."}, {"member": "TiBr4", "note": "None up to 923 K in RPBE. With shared crowding, none. At 375 °C in r²SCAN+rVV10 the cycles don't settle, but swing, and their mean is given. Such swings need the model's uniform layer, and may not be real. Near or below the simulated amounts of Si*, DFT's layers rebuild the face or react, so their saturation is unsure, and a real face may go on reacting.", "rev-vdW-DF2": 598.0, "r²SCAN+rVV10": 623.0, "optB88-vdW": 523.0}, {"member": "TiCl4", "note": "None up to 923 K in RPBE. With shared crowding, none. Near or below the simulated amounts of Si*, DFT's layers rebuild the face or react, so their saturation is unsure, and a real face may go on reacting.", "rev-vdW-DF2": 548.0, "r²SCAN+rVV10": 648.0, "optB88-vdW": 523.0}, {"member": "TiCpCl3", "note": "None up to 923 K in rev-vdW-DF2, r²SCAN+rVV10, optB88-vdW and RPBE. The precursor's carbon has no sink in the model's main runs, so any that stays shuts the face, and limits the growth by assumption. A lack of deposition by the precursor alone, or a window's upper end, is therefore no sign that it's stable. In the other limit, if its carbon can also become graphite with no barrier, which may be too easy, the precursor alone first goes on depositing at 475 °C in rev-vdW-DF2. Only bare C atoms and chains become graphite, so any other fragments can jam the face, and delay that by over 100 K. Near or below the simulated amounts of Si*, DFT's layers rebuild the face or react, so their saturation is unsure, and a real face may go on reacting."}, {"member": "TiF4", "note": "None up to 923 K in RPBE. With shared crowding, none. TiF3 leaves as fast as its vapour pressure in the model allows at 375 to 425 °C in r²SCAN+rVV10; 325 to 350 °C in optB88-vdW. That rate is an upper bound, and the pressure can be several powers of ten off, so any etching, onset or end of growth there is unsure. In rev-vdW-DF2 at 375 to 400 °C a dose converts or removes nearly all of the main solid in the one layer within reach, so with a deeper reach it might go on. Near or below the simulated amounts of F* and Si*, DFT's layers rebuild the face or react, so their saturation is unsure, and a real face may go on reacting.", "rev-vdW-DF2": 548.0, "r²SCAN+rVV10": 548.0, "optB88-vdW": 498.0}, {"member": "TiI4", "note": "None up to 923 K in RPBE. With shared crowding, none. Near or below the simulated amounts of Si*, DFT's layers rebuild the face or react, so their saturation is unsure, and a real face may go on reacting.", "rev-vdW-DF2": 623.0, "r²SCAN+rVV10": 698.0, "optB88-vdW": 573.0}], "agreement": {"margin": 25.0, "all methods": {"on_each_member's_sign": {"agree": 4, "disagree": 0}, "on_each_pair's_order": {"agree": 2, "disagree": 0, "too_close_to_tell": 4}}, "r²SCAN+rVV10 against rev-vdW-DF2": {"on_each_member's_sign": {"agree": 4, "disagree": 0}, "on_each_pair's_order": {"agree": 3, "disagree": 0, "too_close_to_tell": 3}, "mean_absolute_difference_as_percent_of_the_mean_size": 8.6, "mean_absolute_difference_in_changes_between_members_as_percent_of_their_mean_size": 127.3}, "optB88-vdW against rev-vdW-DF2": {"on_each_member's_sign": {"agree": 4, "disagree": 0}, "on_each_pair's_order": {"agree": 2, "disagree": 0, "too_close_to_tell": 4}, "mean_absolute_difference_as_percent_of_the_mean_size": 8.6, "mean_absolute_difference_in_changes_between_members_as_percent_of_their_mean_size": 54.5}}}, {"quantity": "the lowest temperature at which the precursor by itself goes on depositing its metal, or a carbide, nitride, oxide or phosphide of it, in K", "methods_and_checks": ["Our own mean-field simulations of thermal ALD on one face of the film, every 25 °C from 50 to 650 °C, with rate constants from plane-wave DFT: rev-vdW-DF2's structures and vibrations, and each functional's single points. Doses are 10 Pa of the precursor for 2 s and 100 Pa of each co-reactant for 10 s. optB88-vdW is close kin to rev-vdW-DF2, and RPBE has no dispersion, which can give a molecule a false barrier to landing. The model has only the film's own surface and buries free carbon only where a quantity says so, so it can miss the decomposition that ends a real window. It assumes that by-products never return, so that an uphill cycle can run, that a dose of Si or B limits itself, and that just one layer of a compound film can react in a cycle, and mixes freely. It also assumes that H and a co-reactant's own species don't crowd the precursor's, though in DFT's layers they do. Many windows rest on that, so a note gives rev-vdW-DF2's value with shared crowding where it differs. Each cycle has its own list of steps, whose choice can change a carbon-bearing precursor's growth hundreds of times, and decide whether there is any. A full layer can jam, since a step's products need their whole size in it, which can give a false lack of growth. Growth counts as the film's where it's near its composition, the precursor doesn't go on depositing with its residues, and no one foreign solid stays favoured, with over one atom a nm² of its foreign elements on the face, through all the doses (in unlimited growth, the precursor's) of the last cycle, or of most of the last ones where they swing. One usually is after some dose, so a real film may be impure. Growth doesn't count as self-limited where a longer dose of the precursor, or of a co-reactant with Al or Zn, was found to raise the deposit steeply, to several layers. All four functionals put every checked deposition from a halide, a carbonyl or RuO4 too far uphill, by about half of its enthalpy's mean size, so a lack of growth, or etching, may be false even where they agree. This model missed our pass mark against published processes (70% of each outcome right, and temperatures within 50 K, better than guessing their median and 75% in order). So did an earlier version, whose cases guided its changes. It ran at its own doses, on flat faces, and is fitted to no case, but wasn't built blind to any. Growth counted, self-limited or not, at any temperature that the paper tried, unless one foreign solid stayed favoured. The figures are rev-vdW-DF2's. Its new cases are too few for a pass. Of 6 processes that grew the metal, it grew it in 3, but all of those are just old cases with one more dose. In 6 that grew an oxide or a nitride, it grew no metal, but nothing else either. For 7 precursors, its temperatures of decomposition were a mean 219 K from the published ones (42% of the absolute temperature; +162 K with its sign), or 120 K (23%; +40 K) if their carbon can become graphite, against 85 K for guessing their median. Many of the published ones are only upper bounds, and one is disputed. On the old cases, which are no test of the changes, it grew the metal in 19 of the 24 that did (RPBE in 4, and rev-vdW-DF2 in 2 if every adsorbate crowds every other), and wrongly in 3 of the 11 that didn't. It was off by 78 K (16%; +58 K) in 18 lowest reported temperatures of growth, against 47 K for guessing, and by 267 K (50%; +255 K) in 8 of decomposition, or 126 K (24%; +37 K) with graphite, against 86 K. Temperatures outside 50 to 650 °C count as those ends, and without graphite 9 of the 15 precursors didn't decompose below 650 °C. Most of the processes that grew the metal burn the ligands of Ru, Rh or Ir, and none confirms the model's growth from a chloride, or of a silicide or an aluminide. The model also missed our pass mark on published processes for Co, Cu, Ni, Pt, W and four nitrides, with no silicide or aluminide among them. They were listed beforehand, but the model was then changed after runs on closely related cycles, and a few weren't calculated. In rev-vdW-DF2 it grew the metal in 13 of 15 that did (7 if every adsorbate crowds every other, and 4 in RPBE), though two of those were only a Cu precursor's own decomposition. The count stayed at 13 until more of nitrogen's steps were added, which made it 14, but that came after these results had been seen, so the gain is no test. It grew the metal in just 2 of 12 more that had been set aside as poorer tests. It grew a conducting nitride in 2 of 10 that did, and only from 450 °C. Of 28 that gave an oxide, another nitride or nothing, it wrongly grew the conductor in 11 (4 with that crowding), and nothing in 14. With O₂ or O₃ as the only co-reactant, all 12 processes of Co, Cu, Ni and W really gave oxides, but it gave the metal in 7. It was off by a mean 122 K (23% of the absolute temperature; +89 K with its sign) in 11 lowest reported temperatures of growth, most of all on the nitrides, against 79 K for guessing their median. In 11 temperatures of decomposition, many only bounds and none on Cu or Ni, it was off by 264 K (51%; +264 K), or 135 K (26%; +84 K) with graphite, against 66 K. Those figures count as 650 °C the 2 that didn't grow below that, and the 7 that didn't decompose (1 with graphite)."], "members": [{"member": "Ti(C6H6)2", "note": "No temperature can be given in rev-vdW-DF2, r²SCAN+rVV10, optB88-vdW and RPBE. The precursor's carbon has no sink in the model's main runs, so any that stays shuts the face, and limits the growth by assumption. A lack of deposition by the precursor alone, or a window's upper end, is therefore no sign that it's stable. In the other limit, if its carbon can also become graphite with no barrier, which may be too easy, the precursor alone first goes on depositing at 425 °C in rev-vdW-DF2. Only bare C atoms and chains become graphite, so any other fragments can jam the face, and delay that by over 100 K."}, {"member": "Ti(CH3)2Cp2", "note": "No temperature can be given in rev-vdW-DF2, r²SCAN+rVV10, optB88-vdW and RPBE. The precursor's carbon has no sink in the model's main runs, so any that stays shuts the face, and limits the growth by assumption. A lack of deposition by the precursor alone, or a window's upper end, is therefore no sign that it's stable. In the other limit, if its carbon can also become graphite with no barrier, which may be too easy, the precursor alone first goes on depositing at 475 °C in rev-vdW-DF2. Only bare C atoms and chains become graphite, so any other fragments can jam the face, and delay that by over 100 K."}, {"member": "Ti(CH3)Cl3", "note": "No temperature can be given in rev-vdW-DF2, r²SCAN+rVV10, optB88-vdW and RPBE. The precursor's carbon has no sink in the model's main runs, so any that stays shuts the face, and limits the growth by assumption. A lack of deposition by the precursor alone, or a window's upper end, is therefore no sign that it's stable. Only bare C atoms and chains become graphite, so any other fragments can jam the face, and delay that by over 100 K. Near or below the simulated amounts of C*, DFT's layers rebuild the face or react, so their saturation is unsure, and a real face may go on reacting."}, {"member": "Ti(CH3CH(CH3)O)4", "note": "No temperature can be given in rev-vdW-DF2, r²SCAN+rVV10, optB88-vdW and RPBE. The precursor's carbon has no sink in the model's main runs, so any that stays shuts the face, and limits the growth by assumption. A lack of deposition by the precursor alone, or a window's upper end, is therefore no sign that it's stable. In the other limit, if its carbon can also become graphite with no barrier, which may be too easy, the precursor alone first goes on depositing at 650 °C in rev-vdW-DF2. Only bare C atoms and chains become graphite, so any other fragments can jam the face, and delay that by over 100 K. Near or below the simulated amounts of O*, DFT's layers rebuild the face or react, so their saturation is unsure, and a real face may go on reacting."}, {"member": "Ti(N(CH3)2)2Cl2", "note": "No temperature can be given in RPBE. Any metal from the precursor by itself grows at this compound face's rates, though it would soon cover the face, so such growth may be false. The precursor's carbon has no sink in the model's main runs, so any that stays shuts the face, and limits the growth by assumption. A lack of deposition by the precursor alone, or a window's upper end, is therefore no sign that it's stable. In the other limit, if its carbon can also become graphite with no barrier, which may be too easy, the precursor alone first goes on depositing at 225 °C in rev-vdW-DF2. Only bare C atoms and chains become graphite, so any other fragments can jam the face, and delay that by over 100 K. Near or below the simulated amounts of C*, DFT's layers rebuild the face or react, so their saturation is unsure, and a real face may go on reacting.", "rev-vdW-DF2": 523.0, "r²SCAN+rVV10": 573.0, "optB88-vdW": 548.0}, {"member": "Ti(N(CH3)2)3Cp", "note": "No temperature can be given in rev-vdW-DF2, r²SCAN+rVV10, optB88-vdW and RPBE. The precursor's carbon has no sink in the model's main runs, so any that stays shuts the face, and limits the growth by assumption. A lack of deposition by the precursor alone, or a window's upper end, is therefore no sign that it's stable. In the other limit, if its carbon can also become graphite with no barrier, which may be too easy, the precursor alone first goes on depositing at 575 °C in rev-vdW-DF2. Only bare C atoms and chains become graphite, so any other fragments can jam the face, and delay that by over 100 K."}, {"member": "Ti(N(CH3)2)4", "note": "No temperature can be given in RPBE. With shared crowding, 448 K. Any metal from the precursor by itself grows at this compound face's rates, though it would soon cover the face, so such growth may be false. The precursor's carbon has no sink in the model's main runs, so any that stays shuts the face, and limits the growth by assumption. A lack of deposition by the precursor alone, or a window's upper end, is therefore no sign that it's stable. Only bare C atoms and chains become graphite, so any other fragments can jam the face, and delay that by over 100 K. Near or below the simulated amounts of C*, DFT's layers rebuild the face or react, so their saturation is unsure, and a real face may go on reacting.", "rev-vdW-DF2": 523.0, "r²SCAN+rVV10": 523.0}, {"member": "TiBr4", "note": "None up to 923 K in rev-vdW-DF2, r²SCAN+rVV10, optB88-vdW and RPBE."}, {"member": "TiCl4", "note": "None up to 923 K in rev-vdW-DF2, r²SCAN+rVV10, optB88-vdW and RPBE."}, {"member": "TiCpCl3", "note": "No temperature can be given in rev-vdW-DF2, r²SCAN+rVV10, optB88-vdW and RPBE. The precursor's carbon has no sink in the model's main runs, so any that stays shuts the face, and limits the growth by assumption. A lack of deposition by the precursor alone, or a window's upper end, is therefore no sign that it's stable. In the other limit, if its carbon can also become graphite with no barrier, which may be too easy, the precursor alone first goes on depositing at 475 °C in rev-vdW-DF2. Only bare C atoms and chains become graphite, so any other fragments can jam the face, and delay that by over 100 K."}, {"member": "TiF4", "note": "None up to 923 K in rev-vdW-DF2, r²SCAN+rVV10, optB88-vdW and RPBE. TiF3 leaves as fast as its vapour pressure in the model allows at 375 to 400 °C in r²SCAN+rVV10; 325 to 350 °C in optB88-vdW. That rate is an upper bound, and the pressure can be several powers of ten off, so any etching, onset or end of growth there is unsure. Near or below the simulated amounts of F*, DFT's layers rebuild the face or react, so their saturation is unsure, and a real face may go on reacting."}, {"member": "TiI4", "note": "None up to 923 K in rev-vdW-DF2, r²SCAN+rVV10, optB88-vdW and RPBE."}]}, {"quantity": "the lowest temperature at which one dose of the precursor by itself leaves a C atom a nm² in broken ligands, in K", "methods_and_checks": ["Our own mean-field simulations of thermal ALD on one face of the film, every 25 °C from 50 to 650 °C, with rate constants from plane-wave DFT: rev-vdW-DF2's structures and vibrations, and each functional's single points. Doses are 10 Pa of the precursor for 2 s and 100 Pa of each co-reactant for 10 s. optB88-vdW is close kin to rev-vdW-DF2, and RPBE has no dispersion, which can give a molecule a false barrier to landing. The model has only the film's own surface and buries free carbon only where a quantity says so, so it can miss the decomposition that ends a real window. It assumes that by-products never return, so that an uphill cycle can run, that a dose of Si or B limits itself, and that just one layer of a compound film can react in a cycle, and mixes freely. It also assumes that H and a co-reactant's own species don't crowd the precursor's, though in DFT's layers they do. Many windows rest on that, so a note gives rev-vdW-DF2's value with shared crowding where it differs. Each cycle has its own list of steps, whose choice can change a carbon-bearing precursor's growth hundreds of times, and decide whether there is any. A full layer can jam, since a step's products need their whole size in it, which can give a false lack of growth. Growth counts as the film's where it's near its composition, the precursor doesn't go on depositing with its residues, and no one foreign solid stays favoured, with over one atom a nm² of its foreign elements on the face, through all the doses (in unlimited growth, the precursor's) of the last cycle, or of most of the last ones where they swing. One usually is after some dose, so a real film may be impure. Growth doesn't count as self-limited where a longer dose of the precursor, or of a co-reactant with Al or Zn, was found to raise the deposit steeply, to several layers. All four functionals put every checked deposition from a halide, a carbonyl or RuO4 too far uphill, by about half of its enthalpy's mean size, so a lack of growth, or etching, may be false even where they agree. This model missed our pass mark against published processes (70% of each outcome right, and temperatures within 50 K, better than guessing their median and 75% in order). So did an earlier version, whose cases guided its changes. It ran at its own doses, on flat faces, and is fitted to no case, but wasn't built blind to any. Growth counted, self-limited or not, at any temperature that the paper tried, unless one foreign solid stayed favoured. The figures are rev-vdW-DF2's. Its new cases are too few for a pass. Of 6 processes that grew the metal, it grew it in 3, but all of those are just old cases with one more dose. In 6 that grew an oxide or a nitride, it grew no metal, but nothing else either. For 7 precursors, its temperatures of decomposition were a mean 219 K from the published ones (42% of the absolute temperature; +162 K with its sign), or 120 K (23%; +40 K) if their carbon can become graphite, against 85 K for guessing their median. Many of the published ones are only upper bounds, and one is disputed. On the old cases, which are no test of the changes, it grew the metal in 19 of the 24 that did (RPBE in 4, and rev-vdW-DF2 in 2 if every adsorbate crowds every other), and wrongly in 3 of the 11 that didn't. It was off by 78 K (16%; +58 K) in 18 lowest reported temperatures of growth, against 47 K for guessing, and by 267 K (50%; +255 K) in 8 of decomposition, or 126 K (24%; +37 K) with graphite, against 86 K. Temperatures outside 50 to 650 °C count as those ends, and without graphite 9 of the 15 precursors didn't decompose below 650 °C. Most of the processes that grew the metal burn the ligands of Ru, Rh or Ir, and none confirms the model's growth from a chloride, or of a silicide or an aluminide. The model also missed our pass mark on published processes for Co, Cu, Ni, Pt, W and four nitrides, with no silicide or aluminide among them. They were listed beforehand, but the model was then changed after runs on closely related cycles, and a few weren't calculated. In rev-vdW-DF2 it grew the metal in 13 of 15 that did (7 if every adsorbate crowds every other, and 4 in RPBE), though two of those were only a Cu precursor's own decomposition. The count stayed at 13 until more of nitrogen's steps were added, which made it 14, but that came after these results had been seen, so the gain is no test. It grew the metal in just 2 of 12 more that had been set aside as poorer tests. It grew a conducting nitride in 2 of 10 that did, and only from 450 °C. Of 28 that gave an oxide, another nitride or nothing, it wrongly grew the conductor in 11 (4 with that crowding), and nothing in 14. With O₂ or O₃ as the only co-reactant, all 12 processes of Co, Cu, Ni and W really gave oxides, but it gave the metal in 7. It was off by a mean 122 K (23% of the absolute temperature; +89 K with its sign) in 11 lowest reported temperatures of growth, most of all on the nitrides, against 79 K for guessing their median. In 11 temperatures of decomposition, many only bounds and none on Cu or Ni, it was off by 264 K (51%; +264 K), or 135 K (26%; +84 K) with graphite, against 66 K. Those figures count as 650 °C the 2 that didn't grow below that, and the 7 that didn't decompose (1 with graphite)."], "members": [{"member": "Ti(C6H6)2", "note": "None up to 923 K in RPBE. Perhaps lower in rev-vdW-DF2, r²SCAN+rVV10 and optB88-vdW. The precursor's carbon has no sink in the model's main runs, so any that stays shuts the face, and limits the growth by assumption. A lack of deposition by the precursor alone, or a window's upper end, is therefore no sign that it's stable. In the other limit, if its carbon can also become graphite with no barrier, which may be too easy, the precursor alone first goes on depositing at 425 °C in rev-vdW-DF2. Only bare C atoms and chains become graphite, so any other fragments can jam the face, and delay that by over 100 K.", "rev-vdW-DF2": 323.0, "r²SCAN+rVV10": 323.0, "optB88-vdW": 323.0}, {"member": "Ti(CH3)2Cp2", "note": "None up to 923 K in RPBE. Perhaps lower in rev-vdW-DF2, r²SCAN+rVV10 and optB88-vdW. The precursor's carbon has no sink in the model's main runs, so any that stays shuts the face, and limits the growth by assumption. A lack of deposition by the precursor alone, or a window's upper end, is therefore no sign that it's stable. In the other limit, if its carbon can also become graphite with no barrier, which may be too easy, the precursor alone first goes on depositing at 475 °C in rev-vdW-DF2. Only bare C atoms and chains become graphite, so any other fragments can jam the face, and delay that by over 100 K.", "rev-vdW-DF2": 323.0, "r²SCAN+rVV10": 323.0, "optB88-vdW": 323.0}, {"member": "Ti(CH3)Cl3", "note": "None up to 923 K in RPBE. Perhaps lower in rev-vdW-DF2, r²SCAN+rVV10 and optB88-vdW. The precursor's carbon has no sink in the model's main runs, so any that stays shuts the face, and limits the growth by assumption. A lack of deposition by the precursor alone, or a window's upper end, is therefore no sign that it's stable. Only bare C atoms and chains become graphite, so any other fragments can jam the face, and delay that by over 100 K. Near or below the simulated amounts of C*, DFT's layers rebuild the face or react, so their saturation is unsure, and a real face may go on reacting.", "rev-vdW-DF2": 323.0, "r²SCAN+rVV10": 323.0, "optB88-vdW": 323.0}, {"member": "Ti(CH3CH(CH3)O)4", "note": "None up to 923 K in RPBE. With shared crowding, 398 K. The precursor's carbon has no sink in the model's main runs, so any that stays shuts the face, and limits the growth by assumption. A lack of deposition by the precursor alone, or a window's upper end, is therefore no sign that it's stable. In the other limit, if its carbon can also become graphite with no barrier, which may be too easy, the precursor alone first goes on depositing at 650 °C in rev-vdW-DF2. Only bare C atoms and chains become graphite, so any other fragments can jam the face, and delay that by over 100 K. Near or below the simulated amounts of O*, DFT's layers rebuild the face or react, so their saturation is unsure, and a real face may go on reacting.", "rev-vdW-DF2": 373.0, "r²SCAN+rVV10": 398.0, "optB88-vdW": 398.0}, {"member": "Ti(N(CH3)2)2Cl2", "note": "None up to 923 K in RPBE. With shared crowding, 398 K. Any metal from the precursor by itself grows at this compound face's rates, though it would soon cover the face, so such growth may be false. The precursor's carbon has no sink in the model's main runs, so any that stays shuts the face, and limits the growth by assumption. A lack of deposition by the precursor alone, or a window's upper end, is therefore no sign that it's stable. In the other limit, if its carbon can also become graphite with no barrier, which may be too easy, the precursor alone first goes on depositing at 225 °C in rev-vdW-DF2. Only bare C atoms and chains become graphite, so any other fragments can jam the face, and delay that by over 100 K. Near or below the simulated amounts of C*, DFT's layers rebuild the face or react, so their saturation is unsure, and a real face may go on reacting.", "rev-vdW-DF2": 373.0, "r²SCAN+rVV10": 423.0, "optB88-vdW": 423.0}, {"member": "Ti(N(CH3)2)3Cp", "note": "None up to 923 K in RPBE. With shared crowding, 423 K. The precursor's carbon has no sink in the model's main runs, so any that stays shuts the face, and limits the growth by assumption. A lack of deposition by the precursor alone, or a window's upper end, is therefore no sign that it's stable. In the other limit, if its carbon can also become graphite with no barrier, which may be too easy, the precursor alone first goes on depositing at 575 °C in rev-vdW-DF2. Only bare C atoms and chains become graphite, so any other fragments can jam the face, and delay that by over 100 K.", "rev-vdW-DF2": 398.0, "r²SCAN+rVV10": 423.0, "optB88-vdW": 423.0}, {"member": "Ti(N(CH3)2)4", "note": "None up to 923 K in RPBE. Perhaps lower in rev-vdW-DF2 and optB88-vdW. Any metal from the precursor by itself grows at this compound face's rates, though it would soon cover the face, so such growth may be false. The precursor's carbon has no sink in the model's main runs, so any that stays shuts the face, and limits the growth by assumption. A lack of deposition by the precursor alone, or a window's upper end, is therefore no sign that it's stable. Only bare C atoms and chains become graphite, so any other fragments can jam the face, and delay that by over 100 K. Near or below the simulated amounts of C*, DFT's layers rebuild the face or react, so their saturation is unsure, and a real face may go on reacting.", "rev-vdW-DF2": 323.0, "r²SCAN+rVV10": 348.0, "optB88-vdW": 323.0}, {"member": "TiCpCl3", "note": "None up to 923 K in RPBE. The precursor's carbon has no sink in the model's main runs, so any that stays shuts the face, and limits the growth by assumption. A lack of deposition by the precursor alone, or a window's upper end, is therefore no sign that it's stable. In the other limit, if its carbon can also become graphite with no barrier, which may be too easy, the precursor alone first goes on depositing at 475 °C in rev-vdW-DF2. Only bare C atoms and chains become graphite, so any other fragments can jam the face, and delay that by over 100 K.", "rev-vdW-DF2": 623.0, "r²SCAN+rVV10": 648.0}]}, {"quantity": "the lowest temperature at which the precursor by itself goes on depositing if its carbon can also become graphite with no barrier, in K", "methods_and_checks": ["Our own mean-field simulations of thermal ALD on one face of the film, every 25 °C from 50 to 650 °C, with rate constants from plane-wave DFT: rev-vdW-DF2's structures and vibrations, and each functional's single points. Doses are 10 Pa of the precursor for 2 s and 100 Pa of each co-reactant for 10 s. optB88-vdW is close kin to rev-vdW-DF2, and RPBE has no dispersion, which can give a molecule a false barrier to landing. The model has only the film's own surface and buries free carbon only where a quantity says so, so it can miss the decomposition that ends a real window. It assumes that by-products never return, so that an uphill cycle can run, that a dose of Si or B limits itself, and that just one layer of a compound film can react in a cycle, and mixes freely. It also assumes that H and a co-reactant's own species don't crowd the precursor's, though in DFT's layers they do. Many windows rest on that, so a note gives rev-vdW-DF2's value with shared crowding where it differs. Each cycle has its own list of steps, whose choice can change a carbon-bearing precursor's growth hundreds of times, and decide whether there is any. A full layer can jam, since a step's products need their whole size in it, which can give a false lack of growth. Growth counts as the film's where it's near its composition, the precursor doesn't go on depositing with its residues, and no one foreign solid stays favoured, with over one atom a nm² of its foreign elements on the face, through all the doses (in unlimited growth, the precursor's) of the last cycle, or of most of the last ones where they swing. One usually is after some dose, so a real film may be impure. Growth doesn't count as self-limited where a longer dose of the precursor, or of a co-reactant with Al or Zn, was found to raise the deposit steeply, to several layers. All four functionals put every checked deposition from a halide, a carbonyl or RuO4 too far uphill, by about half of its enthalpy's mean size, so a lack of growth, or etching, may be false even where they agree. This model missed our pass mark against published processes (70% of each outcome right, and temperatures within 50 K, better than guessing their median and 75% in order). So did an earlier version, whose cases guided its changes. It ran at its own doses, on flat faces, and is fitted to no case, but wasn't built blind to any. Growth counted, self-limited or not, at any temperature that the paper tried, unless one foreign solid stayed favoured. The figures are rev-vdW-DF2's. Its new cases are too few for a pass. Of 6 processes that grew the metal, it grew it in 3, but all of those are just old cases with one more dose. In 6 that grew an oxide or a nitride, it grew no metal, but nothing else either. For 7 precursors, its temperatures of decomposition were a mean 219 K from the published ones (42% of the absolute temperature; +162 K with its sign), or 120 K (23%; +40 K) if their carbon can become graphite, against 85 K for guessing their median. Many of the published ones are only upper bounds, and one is disputed. On the old cases, which are no test of the changes, it grew the metal in 19 of the 24 that did (RPBE in 4, and rev-vdW-DF2 in 2 if every adsorbate crowds every other), and wrongly in 3 of the 11 that didn't. It was off by 78 K (16%; +58 K) in 18 lowest reported temperatures of growth, against 47 K for guessing, and by 267 K (50%; +255 K) in 8 of decomposition, or 126 K (24%; +37 K) with graphite, against 86 K. Temperatures outside 50 to 650 °C count as those ends, and without graphite 9 of the 15 precursors didn't decompose below 650 °C. Most of the processes that grew the metal burn the ligands of Ru, Rh or Ir, and none confirms the model's growth from a chloride, or of a silicide or an aluminide. The model also missed our pass mark on published processes for Co, Cu, Ni, Pt, W and four nitrides, with no silicide or aluminide among them. They were listed beforehand, but the model was then changed after runs on closely related cycles, and a few weren't calculated. In rev-vdW-DF2 it grew the metal in 13 of 15 that did (7 if every adsorbate crowds every other, and 4 in RPBE), though two of those were only a Cu precursor's own decomposition. The count stayed at 13 until more of nitrogen's steps were added, which made it 14, but that came after these results had been seen, so the gain is no test. It grew the metal in just 2 of 12 more that had been set aside as poorer tests. It grew a conducting nitride in 2 of 10 that did, and only from 450 °C. Of 28 that gave an oxide, another nitride or nothing, it wrongly grew the conductor in 11 (4 with that crowding), and nothing in 14. With O₂ or O₃ as the only co-reactant, all 12 processes of Co, Cu, Ni and W really gave oxides, but it gave the metal in 7. It was off by a mean 122 K (23% of the absolute temperature; +89 K with its sign) in 11 lowest reported temperatures of growth, most of all on the nitrides, against 79 K for guessing their median. In 11 temperatures of decomposition, many only bounds and none on Cu or Ni, it was off by 264 K (51%; +264 K), or 135 K (26%; +84 K) with graphite, against 66 K. Those figures count as 650 °C the 2 that didn't grow below that, and the 7 that didn't decompose (1 with graphite)."], "members": [{"member": "Ti(C6H6)2", "note": "No temperature can be given in RPBE. The precursor's carbon has no sink in the model's main runs, so any that stays shuts the face, and limits the growth by assumption. A lack of deposition by the precursor alone, or a window's upper end, is therefore no sign that it's stable. In the other limit, if its carbon can also become graphite with no barrier, which may be too easy, the precursor alone first goes on depositing at 425 °C in rev-vdW-DF2. Only bare C atoms and chains become graphite, so any other fragments can jam the face, and delay that by over 100 K.", "rev-vdW-DF2": 698.0, "r²SCAN+rVV10": 748.0, "optB88-vdW": 723.0}, {"member": "Ti(CH3)2Cp2", "note": "No temperature can be given in RPBE. The precursor's carbon has no sink in the model's main runs, so any that stays shuts the face, and limits the growth by assumption. A lack of deposition by the precursor alone, or a window's upper end, is therefore no sign that it's stable. In the other limit, if its carbon can also become graphite with no barrier, which may be too easy, the precursor alone first goes on depositing at 475 °C in rev-vdW-DF2. Only bare C atoms and chains become graphite, so any other fragments can jam the face, and delay that by over 100 K.", "rev-vdW-DF2": 748.0, "r²SCAN+rVV10": 748.0, "optB88-vdW": 723.0}, {"member": "Ti(CH3)Cl3", "note": "No temperature can be given in RPBE. The precursor's carbon has no sink in the model's main runs, so any that stays shuts the face, and limits the growth by assumption. A lack of deposition by the precursor alone, or a window's upper end, is therefore no sign that it's stable. Only bare C atoms and chains become graphite, so any other fragments can jam the face, and delay that by over 100 K. Near or below the simulated amounts of C*, DFT's layers rebuild the face or react, so their saturation is unsure, and a real face may go on reacting.", "r²SCAN+rVV10": 523.0}, {"member": "Ti(CH3CH(CH3)O)4", "note": "No temperature can be given in r²SCAN+rVV10, optB88-vdW and RPBE. With shared crowding, none. The precursor's carbon has no sink in the model's main runs, so any that stays shuts the face, and limits the growth by assumption. A lack of deposition by the precursor alone, or a window's upper end, is therefore no sign that it's stable. In the other limit, if its carbon can also become graphite with no barrier, which may be too easy, the precursor alone first goes on depositing at 650 °C in rev-vdW-DF2. Only bare C atoms and chains become graphite, so any other fragments can jam the face, and delay that by over 100 K. Near or below the simulated amounts of O*, DFT's layers rebuild the face or react, so their saturation is unsure, and a real face may go on reacting.", "rev-vdW-DF2": 923.0}, {"member": "Ti(N(CH3)2)2Cl2", "note": "No temperature can be given in RPBE. Any metal from the precursor by itself grows at this compound face's rates, though it would soon cover the face, so such growth may be false. The precursor's carbon has no sink in the model's main runs, so any that stays shuts the face, and limits the growth by assumption. A lack of deposition by the precursor alone, or a window's upper end, is therefore no sign that it's stable. In the other limit, if its carbon can also become graphite with no barrier, which may be too easy, the precursor alone first goes on depositing at 225 °C in rev-vdW-DF2. Only bare C atoms and chains become graphite, so any other fragments can jam the face, and delay that by over 100 K. Near or below the simulated amounts of C*, DFT's layers rebuild the face or react, so their saturation is unsure, and a real face may go on reacting.", "rev-vdW-DF2": 498.0, "r²SCAN+rVV10": 523.0, "optB88-vdW": 498.0}, {"member": "Ti(N(CH3)2)3Cp", "note": "No temperature can be given in RPBE. With shared crowding, none. The precursor's carbon has no sink in the model's main runs, so any that stays shuts the face, and limits the growth by assumption. A lack of deposition by the precursor alone, or a window's upper end, is therefore no sign that it's stable. In the other limit, if its carbon can also become graphite with no barrier, which may be too easy, the precursor alone first goes on depositing at 575 °C in rev-vdW-DF2. Only bare C atoms and chains become graphite, so any other fragments can jam the face, and delay that by over 100 K.", "rev-vdW-DF2": 848.0, "r²SCAN+rVV10": 773.0, "optB88-vdW": 723.0}, {"member": "Ti(N(CH3)2)4", "note": "No temperature can be given in RPBE. Any metal from the precursor by itself grows at this compound face's rates, though it would soon cover the face, so such growth may be false. The precursor's carbon has no sink in the model's main runs, so any that stays shuts the face, and limits the growth by assumption. A lack of deposition by the precursor alone, or a window's upper end, is therefore no sign that it's stable. Only bare C atoms and chains become graphite, so any other fragments can jam the face, and delay that by over 100 K. Near or below the simulated amounts of C*, DFT's layers rebuild the face or react, so their saturation is unsure, and a real face may go on reacting.", "rev-vdW-DF2": 423.0, "r²SCAN+rVV10": 448.0, "optB88-vdW": 423.0}, {"member": "TiCpCl3", "note": "No temperature can be given in RPBE. With shared crowding, 923 K. The precursor's carbon has no sink in the model's main runs, so any that stays shuts the face, and limits the growth by assumption. A lack of deposition by the precursor alone, or a window's upper end, is therefore no sign that it's stable. In the other limit, if its carbon can also become graphite with no barrier, which may be too easy, the precursor alone first goes on depositing at 475 °C in rev-vdW-DF2. Only bare C atoms and chains become graphite, so any other fragments can jam the face, and delay that by over 100 K.", "rev-vdW-DF2": 748.0, "r²SCAN+rVV10": 773.0, "optB88-vdW": 723.0}]}, {"quantity": "the width of the film's window of self-limited growth up to 400 °C, in K (25 for each temperature in it)", "methods_and_checks": ["Our own mean-field simulations of thermal ALD on one face of the film, every 25 °C from 50 to 650 °C, with rate constants from plane-wave DFT: rev-vdW-DF2's structures and vibrations, and each functional's single points. Doses are 10 Pa of the precursor for 2 s and 100 Pa of each co-reactant for 10 s. optB88-vdW is close kin to rev-vdW-DF2, and RPBE has no dispersion, which can give a molecule a false barrier to landing. The model has only the film's own surface and buries free carbon only where a quantity says so, so it can miss the decomposition that ends a real window. It assumes that by-products never return, so that an uphill cycle can run, that a dose of Si or B limits itself, and that just one layer of a compound film can react in a cycle, and mixes freely. It also assumes that H and a co-reactant's own species don't crowd the precursor's, though in DFT's layers they do. Many windows rest on that, so a note gives rev-vdW-DF2's value with shared crowding where it differs. Each cycle has its own list of steps, whose choice can change a carbon-bearing precursor's growth hundreds of times, and decide whether there is any. A full layer can jam, since a step's products need their whole size in it, which can give a false lack of growth. Growth counts as the film's where it's near its composition, the precursor doesn't go on depositing with its residues, and no one foreign solid stays favoured, with over one atom a nm² of its foreign elements on the face, through all the doses (in unlimited growth, the precursor's) of the last cycle, or of most of the last ones where they swing. One usually is after some dose, so a real film may be impure. Growth doesn't count as self-limited where a longer dose of the precursor, or of a co-reactant with Al or Zn, was found to raise the deposit steeply, to several layers. All four functionals put every checked deposition from a halide, a carbonyl or RuO4 too far uphill, by about half of its enthalpy's mean size, so a lack of growth, or etching, may be false even where they agree. This model missed our pass mark against published processes (70% of each outcome right, and temperatures within 50 K, better than guessing their median and 75% in order). So did an earlier version, whose cases guided its changes. It ran at its own doses, on flat faces, and is fitted to no case, but wasn't built blind to any. Growth counted, self-limited or not, at any temperature that the paper tried, unless one foreign solid stayed favoured. The figures are rev-vdW-DF2's. Its new cases are too few for a pass. Of 6 processes that grew the metal, it grew it in 3, but all of those are just old cases with one more dose. In 6 that grew an oxide or a nitride, it grew no metal, but nothing else either. For 7 precursors, its temperatures of decomposition were a mean 219 K from the published ones (42% of the absolute temperature; +162 K with its sign), or 120 K (23%; +40 K) if their carbon can become graphite, against 85 K for guessing their median. Many of the published ones are only upper bounds, and one is disputed. On the old cases, which are no test of the changes, it grew the metal in 19 of the 24 that did (RPBE in 4, and rev-vdW-DF2 in 2 if every adsorbate crowds every other), and wrongly in 3 of the 11 that didn't. It was off by 78 K (16%; +58 K) in 18 lowest reported temperatures of growth, against 47 K for guessing, and by 267 K (50%; +255 K) in 8 of decomposition, or 126 K (24%; +37 K) with graphite, against 86 K. Temperatures outside 50 to 650 °C count as those ends, and without graphite 9 of the 15 precursors didn't decompose below 650 °C. Most of the processes that grew the metal burn the ligands of Ru, Rh or Ir, and none confirms the model's growth from a chloride, or of a silicide or an aluminide. The model also missed our pass mark on published processes for Co, Cu, Ni, Pt, W and four nitrides, with no silicide or aluminide among them. They were listed beforehand, but the model was then changed after runs on closely related cycles, and a few weren't calculated. In rev-vdW-DF2 it grew the metal in 13 of 15 that did (7 if every adsorbate crowds every other, and 4 in RPBE), though two of those were only a Cu precursor's own decomposition. The count stayed at 13 until more of nitrogen's steps were added, which made it 14, but that came after these results had been seen, so the gain is no test. It grew the metal in just 2 of 12 more that had been set aside as poorer tests. It grew a conducting nitride in 2 of 10 that did, and only from 450 °C. Of 28 that gave an oxide, another nitride or nothing, it wrongly grew the conductor in 11 (4 with that crowding), and nothing in 14. With O₂ or O₃ as the only co-reactant, all 12 processes of Co, Cu, Ni and W really gave oxides, but it gave the metal in 7. It was off by a mean 122 K (23% of the absolute temperature; +89 K with its sign) in 11 lowest reported temperatures of growth, most of all on the nitrides, against 79 K for guessing their median. In 11 temperatures of decomposition, many only bounds and none on Cu or Ni, it was off by 264 K (51%; +264 K), or 135 K (26%; +84 K) with graphite, against 66 K. Those figures count as 650 °C the 2 that didn't grow below that, and the 7 that didn't decompose (1 with graphite)."], "members": [{"member": "Ti(C6H6)2", "note": "The precursor's carbon has no sink in the model's main runs, so any that stays shuts the face, and limits the growth by assumption. A lack of deposition by the precursor alone, or a window's upper end, is therefore no sign that it's stable. In the other limit, if its carbon can also become graphite with no barrier, which may be too easy, the precursor alone first goes on depositing at 425 °C in rev-vdW-DF2. Only bare C atoms and chains become graphite, so any other fragments can jam the face, and delay that by over 100 K. Near or below the simulated amounts of Si*, DFT's layers rebuild the face or react, so their saturation is unsure, and a real face may go on reacting.", "rev-vdW-DF2": 0.0, "r²SCAN+rVV10": 0.0, "optB88-vdW": 0.0, "RPBE": 0.0}, {"member": "Ti(CH3)2Cp2", "note": "The precursor's carbon has no sink in the model's main runs, so any that stays shuts the face, and limits the growth by assumption. A lack of deposition by the precursor alone, or a window's upper end, is therefore no sign that it's stable. In the other limit, if its carbon can also become graphite with no barrier, which may be too easy, the precursor alone first goes on depositing at 475 °C in rev-vdW-DF2. Only bare C atoms and chains become graphite, so any other fragments can jam the face, and delay that by over 100 K. Near or below the simulated amounts of Si*, DFT's layers rebuild the face or react, so their saturation is unsure, and a real face may go on reacting.", "rev-vdW-DF2": 0.0, "r²SCAN+rVV10": 0.0, "optB88-vdW": 0.0, "RPBE": 0.0}, {"member": "Ti(CH3)Cl3", "note": "The precursor's carbon has no sink in the model's main runs, so any that stays shuts the face, and limits the growth by assumption. A lack of deposition by the precursor alone, or a window's upper end, is therefore no sign that it's stable. Only bare C atoms and chains become graphite, so any other fragments can jam the face, and delay that by over 100 K. Near or below the simulated amounts of C* and Si*, DFT's layers rebuild the face or react, so their saturation is unsure, and a real face may go on reacting.", "rev-vdW-DF2": 0.0, "r²SCAN+rVV10": 0.0, "optB88-vdW": 0.0, "RPBE": 0.0}, {"member": "Ti(CH3CH(CH3)O)4", "note": "The precursor's carbon has no sink in the model's main runs, so any that stays shuts the face, and limits the growth by assumption. A lack of deposition by the precursor alone, or a window's upper end, is therefore no sign that it's stable. In the other limit, if its carbon can also become graphite with no barrier, which may be too easy, the precursor alone first goes on depositing at 650 °C in rev-vdW-DF2. Only bare C atoms and chains become graphite, so any other fragments can jam the face, and delay that by over 100 K. Near or below the simulated amounts of O* and Si*, DFT's layers rebuild the face or react, so their saturation is unsure, and a real face may go on reacting.", "rev-vdW-DF2": 0.0, "r²SCAN+rVV10": 0.0, "optB88-vdW": 0.0, "RPBE": 0.0}, {"member": "Ti(N(CH3)2)2Cl2", "note": "Any metal from the precursor by itself grows at this compound face's rates, though it would soon cover the face, so such growth may be false. The precursor's carbon has no sink in the model's main runs, so any that stays shuts the face, and limits the growth by assumption. A lack of deposition by the precursor alone, or a window's upper end, is therefore no sign that it's stable. In the other limit, if its carbon can also become graphite with no barrier, which may be too easy, the precursor alone first goes on depositing at 225 °C in rev-vdW-DF2. Only bare C atoms and chains become graphite, so any other fragments can jam the face, and delay that by over 100 K. Near or below the simulated amounts of C* and Si*, DFT's layers rebuild the face or react, so their saturation is unsure, and a real face may go on reacting.", "rev-vdW-DF2": 0.0, "r²SCAN+rVV10": 0.0, "optB88-vdW": 0.0, "RPBE": 0.0}, {"member": "Ti(N(CH3)2)3Cp", "note": "The precursor's carbon has no sink in the model's main runs, so any that stays shuts the face, and limits the growth by assumption. A lack of deposition by the precursor alone, or a window's upper end, is therefore no sign that it's stable. In the other limit, if its carbon can also become graphite with no barrier, which may be too easy, the precursor alone first goes on depositing at 575 °C in rev-vdW-DF2. Only bare C atoms and chains become graphite, so any other fragments can jam the face, and delay that by over 100 K. Near or below the simulated amounts of Si*, DFT's layers rebuild the face or react, so their saturation is unsure, and a real face may go on reacting.", "rev-vdW-DF2": 0.0, "r²SCAN+rVV10": 0.0, "optB88-vdW": 0.0, "RPBE": 0.0}, {"member": "Ti(N(CH3)2)4", "note": "Any metal from the precursor by itself grows at this compound face's rates, though it would soon cover the face, so such growth may be false. The precursor's carbon has no sink in the model's main runs, so any that stays shuts the face, and limits the growth by assumption. A lack of deposition by the precursor alone, or a window's upper end, is therefore no sign that it's stable. Only bare C atoms and chains become graphite, so any other fragments can jam the face, and delay that by over 100 K. Near or below the simulated amounts of C* and Si*, DFT's layers rebuild the face or react, so their saturation is unsure, and a real face may go on reacting.", "rev-vdW-DF2": 0.0, "r²SCAN+rVV10": 0.0, "optB88-vdW": 0.0, "RPBE": 0.0}, {"member": "TiBr4", "note": "With shared crowding, 0 K. At 375 °C in r²SCAN+rVV10 the cycles don't settle, but swing, and their mean is given. Such swings need the model's uniform layer, and may not be real. Near or below the simulated amounts of Si*, DFT's layers rebuild the face or react, so their saturation is unsure, and a real face may go on reacting.", "rev-vdW-DF2": 100.0, "RPBE": 0.0}, {"member": "TiCl4", "note": "With shared crowding, 0 K. Near or below the simulated amounts of Si*, DFT's layers rebuild the face or react, so their saturation is unsure, and a real face may go on reacting.", "RPBE": 0.0}, {"member": "TiCpCl3", "note": "The precursor's carbon has no sink in the model's main runs, so any that stays shuts the face, and limits the growth by assumption. A lack of deposition by the precursor alone, or a window's upper end, is therefore no sign that it's stable. In the other limit, if its carbon can also become graphite with no barrier, which may be too easy, the precursor alone first goes on depositing at 475 °C in rev-vdW-DF2. Only bare C atoms and chains become graphite, so any other fragments can jam the face, and delay that by over 100 K. Near or below the simulated amounts of Si*, DFT's layers rebuild the face or react, so their saturation is unsure, and a real face may go on reacting.", "rev-vdW-DF2": 0.0, "r²SCAN+rVV10": 0.0, "optB88-vdW": 0.0, "RPBE": 0.0}, {"member": "TiF4", "note": "With shared crowding, 0 K. TiF3 leaves as fast as its vapour pressure in the model allows at 375 to 425 °C in r²SCAN+rVV10; 325 to 350 °C in optB88-vdW. That rate is an upper bound, and the pressure can be several powers of ten off, so any etching, onset or end of growth there is unsure. In rev-vdW-DF2 at 375 to 400 °C a dose converts or removes nearly all of the main solid in the one layer within reach, so with a deeper reach it might go on. Near or below the simulated amounts of F* and Si*, DFT's layers rebuild the face or react, so their saturation is unsure, and a real face may go on reacting.", "RPBE": 0.0}, {"member": "TiI4", "note": "With shared crowding, 0 K. Near or below the simulated amounts of Si*, DFT's layers rebuild the face or react, so their saturation is unsure, and a real face may go on reacting.", "r²SCAN+rVV10": 0.0, "RPBE": 0.0}]}]}